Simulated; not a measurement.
{"material": "P4/nmm LaOF(100) on Pbam Ca₂SnO₄(010)", "family": "junctions of semiconductors and insulators", "design": {"substrate": "Ca2SnO4", "film": "LaOF", "fit": 1}, "method": "One abrupt interface between two stoichiometric slabs in vacuum, at 0 K, with the film strained to the substrate. Indices are on the axes of each space group's standard setting. Each crystal was relaxed beforehand in r²SCAN+rVV10 in VASP. The learned potential PET-MAD ranked its faces and endings, and with D3 chose the arrangement, and but for magnetic metals and some other magnets set the film's thinning and inner displacements and each slab's far face, which DFT holds as they are. r²SCAN+rVV10 in our DFT code (PAW, 480 eV, dipole correction) relaxed up to 6 Å on each side of the interface, and the same atoms of each slab alone, for up to three pairs of endings. The values are those of the pair with the highest work of separation less the cost of its two cuts, which is the potential's less what the bare slabs gain in DFT. Band edges are those of the unstrained bulk crystals in HSE06, plus any spin–orbit shift from r²SCAN in VASP, lined up by the atoms' potentials in each slab's middle, and followed to the interface along any field there.", "check_against_measurements": {"summary": "The valence offsets were compared with published measurements on 103 pairs, whatever face was measured, and the conduction offsets on 40, many of them derived from measured gaps. They were 0.91 and 0.93 eV off (root mean square). Half of the valence offsets were within 0.38 eV, but 19 missed by over 1 eV, and the worst by 3.9 eV. Sorted afterwards, those with a face that is said to be made neutral by a partly filled plane, or with a warning of a field, did no better than predicting no change, and those with a gap of over 6 eV were about 1.2 eV off. The work and the dipole are unchecked. About a fifth of the library was added after this comparison: most of its magnets, ordered alloys and semimetals, every crystal of over 24 atoms, and those with Pr, Nd or a noble gas.", "properties": {"valence offset": {"bar": "missed, with a mean error in a change of 0.92 eV, against a bar of 0.35 and 1.76 for predicting no change", "least_change_taken_as_resolved": "0.95 eV"}, "conduction offset": {"bar": "missed, with a mean error in a change of 0.70 eV, against a bar of 0.35 and 1.42 for predicting no change", "least_change_taken_as_resolved": "0.95 eV"}}}, "warnings": ["Nothing tests how far the two crystals would react in time, or whether this interface could be grown. Other faces, endings or oxygen contents can give very different values."], "substrate": {"formula": "Ca2SnO4", "space_group": "Pbam", "lattice_lengths_A": [5.748, 9.68, 3.268], "face": "(010)", "cells_in_the_ending": 1, "outer_planes_before_relaxing": "O, Sn at 0.5 Å, O at 1.0 Å, CaO at 2.3 Å", "on_the_relaxed_bare_face": "each element's outermost atom lies at a depth of 0.0 Å for O, 0.6 Å for Sn and 2.2 Å for Ca", "hse06_gap_eV": 4.47, "r2scan_rvv10_gap_without_spin_orbit_coupling_eV": 3.46, "spin_orbit_coupling_included": true, "bare_ionisation_energy_eV": 7.91, "bare_electron_affinity_eV": 3.43}, "film": {"formula": "LaOF", "space_group": "P4/nmm", "lattice_lengths_A": [4.059, 4.059, 5.797], "face": "(100)", "cells_in_the_ending": 1, "outer_planes_before_relaxing": "LaOF, LaOF at 2.0 Å", "on_the_relaxed_bare_face": "each element's outermost atom lies at a depth of 0.0 Å for O, 0.0 Å for F and 0.1 Å for La", "note": "The lattice lengths are the unstrained crystal's, and the bare levels the strained film's.", "hse06_gap_eV": 6.39, "r2scan_rvv10_gap_without_spin_orbit_coupling_eV": 5.02, "spin_orbit_coupling_included": true, "bare_ionisation_energy_eV": 5.79, "bare_electron_affinity_eV": -0.6}, "fit": "4 cells of LaOF(100) on 5 of Ca₂SnO₄(010), with [001] along [100], in 93.9 Å² and 248 atoms; the film is strained by +0.7% and −0.9% in the plane and +0.1% along its normal", "values": {"valence_offset_eV": 0.6, "conduction_offset_eV": 2.52, "work_of_separation_J_per_m2": 1.94, "shortest_distance_across_A": 1.99, "interface_dipole_eV": -1.51, "alignment": "staggered (type II), with the lower conduction edge in Ca₂SnO₄ and the higher valence edge in LaOF"}, "standard_errors": {}, "definitions": {"valence_offset_eV": "The film's valence edge less the substrate's.", "conduction_offset_eV": "The film's conduction edge less the substrate's.", "work_of_separation_J_per_m2": "The energy to part the interface into two relaxed slabs, with the film still strained.", "shortest_distance_across_A": "The shortest distance between an atom of the substrate and one of the film.", "interface_dipole_eV": "How far joining raises the film's levels against the substrate's, from where a common vacuum level puts them."}, "search": ["the learned potential PET-MAD, with D3's dispersion, relaxed 48 placings of 3 pairs of endings, and has a work of separation of 1.92 J/m² for this one", "Ca₂SnO₄ ends, before relaxing and in one cell of its face, in O, Sn at 0.5 Å, O at 1.0 Å, CaO at 2.3 Å", "LaOF ends, before relaxing and in one cell of its face, in LaOF, LaOF at 2.0 Å"], "other_endings": ["in the same DFT with Ca₂SnO₄ ending in CaO, O at 1.4 Å, Sn at 1.9 Å, O at 2.3 Å, which ranks 0.25 J/m² behind: valence offset +0.46 eV, conduction offset +2.38 eV, dipole +0.25 eV and work of separation 1.69 J/m², with a bare ionisation energy of 6.00 eV for Ca₂SnO₄ and O–Ca nearest across (its joined cell's furthest atom, of F, moved 1.28 Å; less sure, for a rearranged joined cell)", "in the same DFT with Ca₂SnO₄ ending in CaO, CaO at 1.3 Å, O at 2.6 Å, which ranks 0.32 J/m² behind: valence offset +0.39 eV, conduction offset +2.31 eV, dipole +0.14 eV and work of separation 1.62 J/m², with a bare ionisation energy of 6.05 eV for Ca₂SnO₄ and O–Ca nearest across (its joined cell's furthest atom, of F, moved 1.06 Å)"], "bonding": "shortest distance across 1.99 Å (O–Sn, the film's atom first); contacts within 1.17 times their covalent radii and 0.7 Å of both atoms' shortest: O–Sn 4.3 per nm² at 1.99–2.02 Å, La–O 8.5 per nm² at 2.51–2.81 Å", "structure": {"cell_A": [[0.0, 5.748, 0.0], [-16.34, 0.0, 0.0], [0.0, 0.0, 50.4]], "symbols": "Ca O O Ca O Sn O Ca O O Ca O Sn O Ca O O Ca O Sn O Ca O O Ca O Sn O Ca O O Ca O Sn O Ca O O Ca O Sn O Ca O O Ca O Sn O Ca O O Ca O Sn O Ca O O Ca O Sn O Ca O O Ca O Sn O Ca O O Ca O Sn O Ca O O Ca O Sn O Ca O O Ca O Sn O Ca O O Ca O Sn O Ca O O Ca O Sn O Ca O O Ca O Sn O Ca O O Ca O Sn O Ca O O Ca O Sn O Ca O O Ca O Sn O Ca O O Ca O Sn O La O F La O F La O F La O F La O F La O F La O F La O F La O F La O F La O F La O F La O F La O F La O F La O F La O F La O F La O F La O F La O F La O F La O F La O F La O F La O F La O F La O F La O F La O F La O F La O F La O F La O F La O F La O F", "substrate_atoms": 140, "positions_from_the_learned_potential_A": [[-13.07, 2.17, 7.37], [-11.44, 0.71, 7.37], [-11.44, 3.59, 8.35], [-13.07, 5.29, 8.5], [-13.07, 1.56, 9.82], [-11.44, 2.86, 10.26], [-13.07, 4.16, 10.73], [-13.07, 0.4, 12.01], [-11.44, 2.09, 12.12], [-11.44, 4.96, 13.22], [-13.07, 3.28, 13.33], [-13.07, 1.31, 14.62], [-11.44, 0.0, 15.09], [-13.07, 4.44, 15.57], [-13.07, 2.47, 16.85], [-11.44, 0.79, 16.96], [-11.44, 3.66, 18.06], [-13.07, 5.35, 18.17], [-13.07, 1.57, 19.46], [-11.44, 2.87, 19.93], [-13.07, 4.18, 20.43], [-13.07, 0.42, 21.7], [-11.43, 2.12, 21.84], [-11.45, 5.05, 22.99], [-13.08, 3.31, 23.04], [-13.23, 1.35, 24.36], [-11.51, 0.08, 24.86], [-13.18, 4.48, 25.21], [-9.8, 2.17, 7.37], [-8.17, 0.71, 7.37], [-8.17, 3.59, 8.35], [-9.8, 5.29, 8.5], [-9.8, 1.56, 9.82], [-8.17, 2.86, 10.26], [-9.8, 4.16, 10.73], [-9.8, 0.4, 12.01], [-8.17, 2.09, 12.12], [-8.17, 4.96, 13.22], [-9.8, 3.28, 13.33], [-9.8, 1.31, 14.62], [-8.17, 0.0, 15.09], [-9.8, 4.44, 15.57], [-9.8, 2.47, 16.85], [-8.17, 0.79, 16.96], [-8.17, 3.66, 18.06], [-9.8, 5.35, 18.17], [-9.8, 1.57, 19.46], [-8.17, 2.87, 19.93], [-9.8, 4.19, 20.44], [-9.8, 0.44, 21.71], [-8.17, 2.12, 21.84], [-8.16, 5.05, 22.99], [-9.8, 3.35, 23.06], [-9.8, 1.41, 24.46], [-8.1, 0.09, 24.86], [-9.8, 4.59, 25.31], [-6.54, 2.17, 7.37], [-4.9, 0.71, 7.37], [-4.9, 3.59, 8.35], [-6.54, 5.29, 8.5], [-6.54, 1.56, 9.82], [-4.9, 2.86, 10.26], [-6.54, 4.16, 10.73], [-6.54, 0.4, 12.01], [-4.9, 2.09, 12.12], [-4.9, 4.96, 13.22], [-6.54, 3.28, 13.33], [-6.54, 1.31, 14.62], [-4.9, 0.0, 15.09], [-6.54, 4.44, 15.57], [-6.54, 2.47, 16.85], [-4.9, 0.79, 16.96], [-4.9, 3.66, 18.06], [-6.54, 5.35, 18.17], [-6.54, 1.57, 19.46], [-4.9, 2.87, 19.93], [-6.54, 4.18, 20.43], [-6.53, 0.42, 21.7], [-4.91, 2.09, 21.8], [-4.85, 4.98, 22.89], [-6.53, 3.31, 23.04], [-6.38, 1.35, 24.36], [-4.79, 5.75, 24.76], [-6.43, 4.47, 25.21], [-3.27, 2.17, 7.37], [-1.63, 0.71, 7.37], [-1.63, 3.59, 8.35], [-3.27, 5.29, 8.5], [-3.27, 1.56, 9.82], [-1.63, 2.86, 10.26], [-3.27, 4.16, 10.73], [-3.27, 0.4, 12.01], [-1.63, 2.09, 12.12], [-1.63, 4.96, 13.22], [-3.27, 3.28, 13.33], [-3.27, 1.31, 14.62], [-1.63, 0.0, 15.09], [-3.27, 4.44, 15.57], [-3.27, 2.47, 16.85], [-1.63, 0.79, 16.96], [-1.63, 3.66, 18.06], [-3.27, 5.35, 18.17], [-3.27, 1.57, 19.46], [-1.63, 2.87, 19.93], [-3.28, 4.16, 20.38], [-3.29, 0.39, 21.57], [-1.63, 2.05, 21.77], [-1.64, 4.89, 22.62], [-3.27, 3.24, 22.95], [-3.13, 1.27, 24.23], [-1.63, 5.68, 24.42], [-3.07, 4.38, 25.12], [-16.34, 2.17, 7.37], [-14.71, 0.71, 7.37], [-14.71, 3.59, 8.35], [-16.34, 5.29, 8.5], [-0.0, 1.56, 9.82], [-14.71, 2.86, 10.26], [-16.34, 4.16, 10.73], [0.0, 0.4, 12.01], [-14.71, 2.09, 12.12], [-14.71, 4.96, 13.22], [0.0, 3.28, 13.33], [0.0, 1.31, 14.62], [-14.71, 0.0, 15.09], [0.0, 4.44, 15.57], [0.0, 2.47, 16.85], [-14.71, 0.79, 16.96], [-14.71, 3.66, 18.06], [0.0, 5.35, 18.17], [0.0, 1.57, 19.46], [-14.71, 2.87, 19.93], [-16.33, 4.16, 20.38], [-16.32, 0.39, 21.57], [-14.7, 2.09, 21.8], [-14.76, 4.97, 22.89], [-16.34, 3.24, 22.95], [-0.13, 1.27, 24.22], [-14.82, 5.74, 24.76], [-0.2, 4.38, 25.12], [-13.89, 2.65, 42.95], [-11.84, 1.5, 43.03], [-11.84, 4.24, 42.96], [-11.85, 0.15, 41.1], [-13.89, 1.42, 41.04], [-13.89, 4.26, 41.02], [-13.89, 2.61, 38.95], [-11.84, 1.37, 38.99], [-11.84, 4.24, 38.98], [-11.84, 0.13, 36.95], [-13.89, 1.37, 36.95], [-13.89, 4.25, 36.95], [-13.89, 2.61, 34.92], [-11.84, 1.37, 34.92], [-11.84, 4.24, 34.92], [-11.84, 0.13, 32.88], [-13.89, 1.37, 32.88], [-13.89, 4.25, 32.88], [-13.89, 2.62, 30.84], [-11.84, 1.36, 30.89], [-11.87, 4.22, 30.93], [-11.81, 0.07, 28.9], [-13.79, 1.43, 28.84], [-13.86, 4.35, 28.97], [-13.71, 2.58, 26.8], [-11.7, 1.02, 26.65], [-11.76, 3.71, 27.56], [-1.63, 2.65, 42.95], [-15.93, 1.5, 43.03], [-15.92, 4.24, 42.96], [-15.93, 0.15, 41.1], [-1.63, 1.42, 41.04], [-1.63, 4.26, 41.02], [-1.63, 2.61, 38.95], [-15.93, 1.37, 38.99], [-15.93, 4.24, 38.98], [-15.93, 0.13, 36.95], [-1.63, 1.37, 36.95], [-1.63, 4.25, 36.95], [-1.63, 2.61, 34.92], [-15.93, 1.37, 34.92], [-15.93, 4.24, 34.92], [-15.93, 0.13, 32.88], [-1.63, 1.37, 32.88], [-1.63, 4.25, 32.88], [-1.63, 2.58, 30.76], [-15.98, 1.33, 30.77], [-15.97, 4.22, 30.84], [-15.84, 0.08, 28.74], [-1.63, 1.39, 28.43], [-1.63, 4.35, 28.76], [-1.63, 2.86, 26.7], [-15.16, 0.71, 26.59], [-15.87, 3.39, 27.64], [-5.72, 2.65, 42.95], [-3.67, 1.5, 43.03], [-3.67, 4.24, 42.96], [-3.68, 0.15, 41.1], [-5.72, 1.42, 41.04], [-5.72, 4.26, 41.02], [-5.72, 2.61, 38.95], [-3.67, 1.37, 38.99], [-3.67, 4.24, 38.98], [-3.67, 0.13, 36.95], [-5.72, 1.37, 36.95], [-5.72, 4.25, 36.95], [-5.72, 2.61, 34.92], [-3.67, 1.37, 34.92], [-3.67, 4.24, 34.92], [-3.67, 0.13, 32.88], [-5.72, 1.37, 32.88], [-5.72, 4.25, 32.88], [-5.72, 2.62, 30.84], [-3.63, 1.33, 30.77], [-3.64, 4.22, 30.84], [-3.76, 0.08, 28.74], [-5.82, 1.43, 28.84], [-5.74, 4.35, 28.97], [-5.89, 2.58, 26.79], [-4.45, 0.71, 26.59], [-3.73, 3.38, 27.64], [-9.8, 2.65, 42.95], [-7.76, 1.5, 43.03], [-7.75, 4.24, 42.96], [-7.76, 0.15, 41.1], [-9.8, 1.42, 41.04], [-9.8, 4.26, 41.02], [-9.8, 2.61, 38.95], [-7.76, 1.37, 38.99], [-7.76, 4.24, 38.98], [-7.76, 0.13, 36.95], [-9.8, 1.37, 36.95], [-9.8, 4.25, 36.95], [-9.8, 2.61, 34.92], [-7.76, 1.37, 34.92], [-7.76, 4.24, 34.92], [-7.76, 0.13, 32.88], [-9.8, 1.37, 32.88], [-9.8, 4.25, 32.88], [-9.8, 2.62, 30.88], [-7.76, 1.36, 30.89], [-7.73, 4.22, 30.93], [-7.8, 0.07, 28.9], [-9.8, 1.42, 28.84], [-9.8, 4.36, 29.11], [-9.8, 2.58, 26.8], [-7.91, 1.02, 26.65], [-7.85, 3.71, 27.56]], "relaxed_positions_A": [[-13.07, 2.17, 7.37], [-11.44, 0.71, 7.37], [-11.44, 3.59, 8.35], [-13.07, 5.29, 8.5], [-13.07, 1.56, 9.82], [-11.44, 2.86, 10.26], [-13.07, 4.16, 10.73], [-13.07, 0.4, 12.01], [-11.44, 2.09, 12.12], [-11.44, 4.96, 13.22], [-13.07, 3.28, 13.33], [-13.07, 1.31, 14.62], [-11.44, 0.0, 15.09], [-13.07, 4.44, 15.57], [-13.07, 2.47, 16.85], [-11.44, 0.79, 16.96], [-11.44, 3.66, 18.06], [-13.07, 5.35, 18.17], [-13.07, 1.57, 19.46], [-11.44, 2.87, 19.93], [-13.07, 4.19, 20.42], [-13.07, 0.42, 21.73], [-11.43, 2.12, 21.83], [-11.45, 5.03, 23.0], [-13.08, 3.3, 23.05], [-13.23, 1.34, 24.35], [-11.51, 0.08, 24.88], [-13.19, 4.47, 25.22], [-9.8, 2.17, 7.37], [-8.17, 0.71, 7.37], [-8.17, 3.59, 8.35], [-9.8, 5.29, 8.5], [-9.8, 1.56, 9.82], [-8.17, 2.86, 10.26], [-9.8, 4.16, 10.73], [-9.8, 0.4, 12.01], [-8.17, 2.09, 12.12], [-8.17, 4.96, 13.22], [-9.8, 3.28, 13.33], [-9.8, 1.31, 14.62], [-8.17, 0.0, 15.09], [-9.8, 4.44, 15.57], [-9.8, 2.47, 16.85], [-8.17, 0.79, 16.96], [-8.17, 3.66, 18.06], [-9.8, 5.35, 18.17], [-9.8, 1.57, 19.46], [-8.17, 2.87, 19.93], [-9.8, 4.19, 20.42], [-9.8, 0.43, 21.74], [-8.17, 2.12, 21.83], [-8.16, 5.03, 23.0], [-9.8, 3.34, 23.08], [-9.8, 1.4, 24.45], [-8.09, 0.08, 24.88], [-9.8, 4.58, 25.31], [-6.54, 2.17, 7.37], [-4.9, 0.71, 7.37], [-4.9, 3.59, 8.35], [-6.54, 5.29, 8.5], [-6.54, 1.56, 9.82], [-4.9, 2.86, 10.26], [-6.54, 4.16, 10.73], [-6.54, 0.4, 12.01], [-4.9, 2.09, 12.12], [-4.9, 4.96, 13.22], [-6.54, 3.28, 13.33], [-6.54, 1.31, 14.62], [-4.9, 0.0, 15.09], [-6.54, 4.44, 15.57], [-6.54, 2.47, 16.85], [-4.9, 0.79, 16.96], [-4.9, 3.66, 18.06], [-6.54, 5.35, 18.17], [-6.54, 1.57, 19.46], [-4.9, 2.87, 19.93], [-6.54, 4.19, 20.42], [-6.53, 0.42, 21.73], [-4.91, 2.09, 21.8], [-4.85, 4.96, 22.89], [-6.52, 3.3, 23.05], [-6.37, 1.34, 24.35], [-4.78, 5.74, 24.77], [-6.42, 4.47, 25.21], [-3.27, 2.17, 7.37], [-1.63, 0.71, 7.37], [-1.63, 3.59, 8.35], [-3.27, 5.29, 8.5], [-3.27, 1.56, 9.82], [-1.63, 2.86, 10.26], [-3.27, 4.16, 10.73], [-3.27, 0.4, 12.01], [-1.63, 2.09, 12.12], [-1.63, 4.96, 13.22], [-3.27, 3.28, 13.33], [-3.27, 1.31, 14.62], [-1.63, 0.0, 15.09], [-3.27, 4.44, 15.57], [-3.27, 2.47, 16.85], [-1.63, 0.79, 16.96], [-1.63, 3.66, 18.06], [-3.27, 5.35, 18.17], [-3.27, 1.57, 19.46], [-1.63, 2.87, 19.93], [-3.28, 4.16, 20.37], [-3.29, 0.38, 21.59], [-1.63, 2.05, 21.76], [-1.63, 4.88, 22.61], [-3.27, 3.23, 22.96], [-3.13, 1.25, 24.19], [-1.63, 5.66, 24.42], [-3.07, 4.37, 25.11], [-16.34, 2.17, 7.37], [-14.71, 0.71, 7.37], [-14.71, 3.59, 8.35], [-16.34, 5.29, 8.5], [-0.0, 1.56, 9.82], [-14.71, 2.86, 10.26], [-16.34, 4.16, 10.73], [0.0, 0.4, 12.01], [-14.71, 2.09, 12.12], [-14.71, 4.96, 13.22], [0.0, 3.28, 13.33], [0.0, 1.31, 14.62], [-14.71, 0.0, 15.09], [0.0, 4.44, 15.57], [0.0, 2.47, 16.85], [-14.71, 0.79, 16.96], [-14.71, 3.66, 18.06], [0.0, 5.35, 18.17], [0.0, 1.57, 19.46], [-14.71, 2.87, 19.93], [-16.32, 4.16, 20.37], [-16.32, 0.38, 21.59], [-14.7, 2.09, 21.8], [-14.76, 4.96, 22.89], [-16.34, 3.23, 22.96], [-0.14, 1.25, 24.19], [-14.82, 5.74, 24.77], [-0.2, 4.37, 25.11], [-13.89, 2.65, 42.96], [-11.84, 1.5, 43.04], [-11.84, 4.24, 42.97], [-11.85, 0.15, 41.11], [-13.89, 1.42, 41.05], [-13.89, 4.26, 41.03], [-13.89, 2.61, 38.96], [-11.85, 1.37, 39.0], [-11.85, 4.25, 38.99], [-11.85, 0.13, 36.96], [-13.89, 1.37, 36.96], [-13.89, 4.25, 36.96], [-13.89, 2.62, 34.93], [-11.85, 1.37, 34.93], [-11.85, 4.24, 34.93], [-11.85, 0.13, 32.89], [-13.89, 1.37, 32.89], [-13.89, 4.25, 32.89], [-13.89, 2.63, 30.86], [-11.84, 1.37, 30.89], [-11.87, 4.23, 30.94], [-11.81, 0.07, 28.92], [-13.79, 1.43, 28.85], [-13.86, 4.34, 28.97], [-13.72, 2.58, 26.82], [-11.71, 1.02, 26.65], [-11.76, 3.72, 27.55], [-1.63, 2.65, 42.96], [-15.93, 1.5, 43.04], [-15.92, 4.24, 42.97], [-15.93, 0.15, 41.11], [-1.64, 1.42, 41.05], [-1.63, 4.26, 41.03], [-1.64, 2.61, 38.96], [-15.93, 1.37, 39.0], [-15.93, 4.25, 38.99], [-15.93, 0.13, 36.96], [-1.63, 1.37, 36.96], [-1.63, 4.25, 36.96], [-1.63, 2.62, 34.93], [-15.93, 1.37, 34.93], [-15.93, 4.24, 34.93], [-15.93, 0.13, 32.89], [-1.63, 1.37, 32.89], [-1.63, 4.25, 32.89], [-1.63, 2.6, 30.79], [-15.98, 1.34, 30.78], [-15.96, 4.23, 30.85], [-15.84, 0.08, 28.77], [-1.63, 1.39, 28.43], [-1.63, 4.35, 28.78], [-1.63, 2.86, 26.72], [-15.21, 0.74, 26.58], [-15.87, 3.43, 27.63], [-5.72, 2.65, 42.96], [-3.67, 1.5, 43.04], [-3.67, 4.24, 42.97], [-3.68, 0.15, 41.11], [-5.72, 1.42, 41.05], [-5.72, 4.26, 41.03], [-5.72, 2.61, 38.96], [-3.68, 1.37, 39.0], [-3.68, 4.25, 38.99], [-3.68, 0.13, 36.96], [-5.72, 1.37, 36.96], [-5.72, 4.25, 36.96], [-5.72, 2.62, 34.93], [-3.68, 1.37, 34.93], [-3.68, 4.24, 34.93], [-3.68, 0.13, 32.89], [-5.72, 1.37, 32.89], [-5.72, 4.25, 32.89], [-5.72, 2.63, 30.86], [-3.63, 1.34, 30.78], [-3.64, 4.23, 30.85], [-3.76, 0.08, 28.77], [-5.81, 1.43, 28.85], [-5.75, 4.34, 28.97], [-5.89, 2.58, 26.82], [-4.4, 0.74, 26.58], [-3.74, 3.43, 27.63], [-9.8, 2.65, 42.96], [-7.76, 1.5, 43.04], [-7.75, 4.24, 42.97], [-7.76, 0.15, 41.11], [-9.8, 1.42, 41.05], [-9.8, 4.26, 41.03], [-9.8, 2.61, 38.96], [-7.76, 1.37, 39.0], [-7.76, 4.25, 38.99], [-7.76, 0.13, 36.96], [-9.8, 1.37, 36.96], [-9.8, 4.25, 36.96], [-9.8, 2.62, 34.93], [-7.76, 1.37, 34.93], [-7.76, 4.24, 34.93], [-7.76, 0.13, 32.89], [-9.8, 1.37, 32.89], [-9.8, 4.25, 32.89], [-9.8, 2.63, 30.89], [-7.77, 1.37, 30.89], [-7.73, 4.23, 30.94], [-7.8, 0.07, 28.92], [-9.8, 1.41, 28.84], [-9.8, 4.36, 29.11], [-9.8, 2.58, 26.82], [-7.9, 1.02, 26.65], [-7.85, 3.72, 27.55]], "largest_force_eV_per_A": 0.052}, "run_times": ["structure search with the learned potential PET-MAD and D3 (248 atoms): 471 s on 16 vCPUs (Intel Xeon).", "r²SCAN+rVV10 potentials and edges of a bulk crystal in our DFT code, 2 runs (6 to 14 atoms): 4 to 17 s each on 16 vCPUs (AMD EPYC, Intel Xeon).", "HSE06 band edges of a bulk crystal in our DFT code, 2 runs (6 to 14 atoms): 8 to 13 s each on 16 vCPUs (AMD EPYC).", "r²SCAN+rVV10 relaxation of a slab in our DFT code, 8 runs (108 to 248 atoms): 109 to 3,817 s each on 16 vCPUs (AMD EPYC, Intel Xeon).", "r²SCAN+rVV10 single point of a slab in our DFT code, 7 runs (108 to 248 atoms): 51 to 732 s each on 16 vCPUs (AMD EPYC, Intel Xeon)."]}